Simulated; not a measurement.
{"formula": "CaY4Si3O13", "space_group": "P6_3", "property": "orbital make-up of the electronic states", "method": {"name": "r²SCAN, with Löwdin's projections of the states", "program": "our DFT code", "known_error": "In our tests on 61 crystals, our DFT code and VASP agreed within 0.05 eV on a centre and 1 point on a share nine times in ten, but another choice of orbitals often changes a share by 10 to 60% of itself, and typically moves a centre by 0.1 eV, or by 0.3 for an early metal's d and 0.7 for a metal's p."}, "notes": ["Our DFT code projects the states on free atoms' orbitals, made orthogonal by Löwdin's method, and our own script averages over energy, so counts and shares are approximate.", "A shell's centre is the mean energy of the middle 80% of its filled states, over all its element's atoms, and its marks are the means around their 10% and 90% points. Its count includes its share of the bonds, so a formally empty shell has one too.", "What a shell has below the lowest energy that is counted, as in the 2s bands of N, O and F, is left out, so its count can be short.", "Energies are from the valence-band top, and states are counted down to −12 eV. A shell may have gaps between its marks, so its centre is a mean and needn't be a level. Weight in a distant band can pull a mark far out, and the centre too.", "The shares of the highest filled and the lowest empty state are means over any states that are degenerate with them. Those within 0.3 eV can differ, since a flatter band nearby can outweigh that state.", "The rest of the states lies in shells that aren't named, such as most elements' outer s, or in no orbital, as between the atoms. Most metals' empty p shells aren't projected on, so their neighbours' counts and shares take in part of that weight.", "The empty d shell of Ca is projected on for the shares, and not for the counts.", "The d shells of Ca and Y are wide enough to take in part of the neighbours' states, so their weight in the filled states can be too high.", "The remaining notes are on the crystal's structure and ground state.", "The gap in r²SCAN is typically 20 to 30% too narrow, by our tests."], "values": {"filled_shells": {"Y 4d": {"electrons_per_atom": 1.1, "centre_eV": -2.88, "lower_mark_eV": -5.1, "upper_mark_eV": -1.1}, "Si 3p": {"electrons_per_atom": 0.9, "centre_eV": -4.25, "lower_mark_eV": -5.0, "upper_mark_eV": -2.7}, "O 2p": {"electrons_per_atom": 5.1, "centre_eV": -2.52, "lower_mark_eV": -5.0, "upper_mark_eV": -0.9}}, "shares_within_0.3_eV_of_the_valence_band_top_percent": {"O 2p": 92, "Y 4d": 6, "the rest": 1}, "shares_within_0.3_eV_of_the_conduction_band_bottom_percent": {"Y 4d": 66, "Ca 3d": 8, "O 2p": 6, "Si 3p": 3, "the rest": 17}, "shares_of_the_highest_filled_state_percent": {"O 2p": 93, "Y 4d": 5, "the rest": 1}, "shares_of_the_lowest_empty_state_percent": {"Y 4d": 68, "Ca 3d": 10, "O 2p": 5, "Si 3p": 3, "the rest": 14}}, "structure": {"cell": {"a": 9.346, "c": 6.79}, "sites": [["Ca", "2b", "1/3", "2/3", 0.0006], ["Y", "2b", "1/3", "2/3", 0.4972], ["Y", "6c", 0.0031, 0.7661, 0.2471], ["Si", "6c", 0.0273, 0.6288, 0.7493], ["O", "2a", 0, 0, 0.2445], ["O", "6c", 0.0893, 0.751, 0.558], ["O", "6c", 0.0914, 0.7547, 0.9364], ["O", "6c", 0.1255, 0.5261, 0.7402], ["O", "6c", 0.1705, 0.4865, 0.2561]], "relaxed_in": "r²SCAN", "starting_structure": "a guess, made by putting other elements into another crystal's structure, and relaxing or resizing it with learned potentials"}, "ground_state": {"method": "r²SCAN", "program": "our DFT code", "energy_above_hull_meV_per_atom": 0, "magnetic_order": "none"}, "run_times": {"this_property": ["Our DFT code, r²SCAN single point with density of states, 2 runs (42 atoms, 36 k-points, 392-point k-mesh for the density of states): 77 to 84 s each on 16 vCPUs (AMD EPYC).", "Of these, the runs added for the analysis of the shells (methods run: r²SCAN) used 22 vCPU-minutes.", "Of these, the runs added for the analysis of the band edges (methods run: r²SCAN) used 21 vCPU-minutes.", "A calculation may also rest on runs that weren't added for it."]}}